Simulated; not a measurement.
{"material": "R-3m LaCuO₂(01-12) on Pnma SrZrO₃(010)", "family": "junctions of semiconductors and insulators", "design": {"substrate": "SrZrO3", "film": "LaCuO2", "fit": 1}, "method": "One abrupt interface between two stoichiometric slabs in vacuum, at 0 K, with the film strained to the substrate. Indices are on the axes of each space group's standard setting. Each crystal was relaxed beforehand in r²SCAN+rVV10 in VASP. The learned potential PET-MAD ranked its faces and endings, and with D3 chose the arrangement, and but for magnetic metals and some other magnets set the film's thinning and inner displacements and each slab's far face, which DFT holds as they are. r²SCAN+rVV10 in our DFT code (PAW, 480 eV, dipole correction) relaxed up to 6 Å on each side of the interface, and the same atoms of each slab alone, for up to three pairs of endings. The values are those of the pair with the highest work of separation less the cost of its two cuts, which is the potential's less what the bare slabs gain in DFT. Band edges are those of the unstrained bulk crystals in HSE06, plus any spin–orbit shift from r²SCAN in VASP, lined up by the atoms' potentials in each slab's middle, and followed to the interface along any field there.", "check_against_measurements": {"summary": "The valence offsets were compared with published measurements on 103 pairs, whatever face was measured, and the conduction offsets on 40, many of them derived from measured gaps. They were 0.91 and 0.93 eV off (root mean square). Half of the valence offsets were within 0.38 eV, but 19 missed by over 1 eV, and the worst by 3.9 eV. Sorted afterwards, those with a face that is said to be made neutral by a partly filled plane, or with a warning of a field, did no better than predicting no change, and those with a gap of over 6 eV were about 1.2 eV off. The work and the dipole are unchecked. About a fifth of the library was added after this comparison: most of its magnets, ordered alloys and semimetals, every crystal of over 24 atoms, and those with Pr, Nd or a noble gas.", "properties": {"valence offset": {"bar": "missed, with a mean error in a change of 0.92 eV, against a bar of 0.35 and 1.76 for predicting no change", "least_change_taken_as_resolved": "0.95 eV"}, "conduction offset": {"bar": "missed, with a mean error in a change of 0.70 eV, against a bar of 0.35 and 1.42 for predicting no change", "least_change_taken_as_resolved": "0.95 eV"}}}, "known_limit": "Our DFT code often warns that a k-mesh, which is shifted off Γ, lacks the crystal's symmetry. For 107 bulk crystals with that warning, the HSE06 gaps were within 0.1 eV of VASP's. Its effect on the slabs is untested.", "warnings": ["Nothing tests how far the two crystals would react in time, or whether this interface could be grown. Other faces, endings or oxygen contents can give very different values."], "substrate": {"formula": "SrZrO3", "space_group": "Pnma", "lattice_lengths_A": [5.826, 8.203, 5.782], "face": "(010)", "cells_in_the_ending": 1, "outer_planes_before_relaxing": "O₂, Zr₂ at 0.3 Å, O₂ at 0.6 Å, Sr₂O₂ at 2.4 Å", "on_the_relaxed_bare_face": "each element's outermost atom lies at a depth of 0.0 Å for O, 0.3 Å for Zr and 2.1 Å for Sr", "hse06_gap_eV": 5.3, "r2scan_rvv10_gap_without_spin_orbit_coupling_eV": 4.28, "spin_orbit_coupling_included": true, "bare_ionisation_energy_eV": 6.74, "bare_electron_affinity_eV": 1.43}, "film": {"formula": "LaCuO2", "space_group": "R-3m", "lattice_lengths_A": [3.832, 3.832, 16.906], "face": "(01-12)", "cells_in_the_ending": 1, "outer_planes_before_relaxing": "O, LaCu at 0.7 Å, O at 1.3 Å", "on_the_relaxed_bare_face": "each element's outermost atom lies at a depth of 0.0 Å for O, 0.6 Å for La and 0.7 Å for Cu", "note": "The lattice lengths are the unstrained crystal's, and the bare levels the strained film's.", "hse06_gap_eV": 3.82, "r2scan_rvv10_gap_without_spin_orbit_coupling_eV": 2.72, "spin_orbit_coupling_included": true, "bare_ionisation_energy_eV": 5.51, "bare_electron_affinity_eV": 1.7}, "fit": "3 cells of LaCuO₂(01-12) on 2 of SrZrO₃(010), with [01-1-1] along [100], in 67.4 Å² and 172 atoms; the film is strained by +0.6% and −3.8% in the plane and +2.2% along its normal", "values": {"valence_offset_eV": 1.13, "conduction_offset_eV": -0.36, "work_of_separation_J_per_m2": 1.17, "shortest_distance_across_A": 2.14, "interface_dipole_eV": -0.1, "alignment": "straddling (type I), with the lower conduction edge in LaCuO₂ and the higher valence edge in LaCuO₂"}, "standard_errors": {}, "definitions": {"valence_offset_eV": "The film's valence edge less the substrate's.", "conduction_offset_eV": "The film's conduction edge less the substrate's.", "work_of_separation_J_per_m2": "The energy to part the interface into two relaxed slabs, with the film still strained.", "shortest_distance_across_A": "The shortest distance between an atom of the substrate and one of the film.", "interface_dipole_eV": "How far joining raises the film's levels against the substrate's, from where a common vacuum level puts them."}, "search": ["the learned potential PET-MAD, with D3's dispersion, relaxed 32 placings of 2 pairs of endings, and has a work of separation of 1.21 J/m² for this one", "SrZrO₃ ends, before relaxing and in one cell of its face, in O₂, Zr₂ at 0.3 Å, O₂ at 0.6 Å, Sr₂O₂ at 2.4 Å", "LaCuO₂ ends, before relaxing and in one cell of its face, in O, LaCu at 0.7 Å, O at 1.3 Å"], "other_endings": ["in the same DFT with SrZrO₃ ending in Sr₂O₂, O₂ at 1.7 Å, Zr₂ at 2.1 Å, O₂ at 2.4 Å, which ranks 0.44 J/m² behind: valence offset +1.08 eV, conduction offset −0.41 eV, dipole +1.32 eV and work of separation 0.74 J/m², with a bare ionisation energy of 5.27 eV for SrZrO₃ and O–Sr nearest across (its joined cell's furthest atom, of O, moved 0.83 Å)"], "bonding": "shortest distance across 2.14 Å (O–Zr, the film's atom first); contacts within 1.17 times their covalent radii and 0.7 Å of both atoms' shortest: O–Zr 3.0 per nm² at 2.14–2.21 Å, La–O 4.5 per nm² at 2.44–2.57 Å, Cu–Zr 3.0 per nm² at 3.36–3.52 Å", "structure": {"cell_A": [[0.0, 5.826, 0.0], [-11.564, 0.0, 0.0], [0.0, 0.0, 51.2]], "symbols": "Sr Sr O O O O Zr Zr O O Sr Sr O O O O Zr Zr O O Sr Sr O O O O Zr Zr O O Sr Sr O O O O Zr Zr O O Sr Sr O O O O Zr Zr O O Sr Sr O O O O Zr Zr O O Sr Sr O O O O Zr Zr O O Sr Sr O O O O Zr Zr O O Sr Sr O O O O Zr Zr O O Sr Sr O O O O Zr Zr O O O La Cu O O La Cu O O La Cu O O La Cu O O La Cu O O La Cu O O La Cu O O La Cu O O La Cu O O La Cu O O La Cu O O La Cu O O La Cu O O La Cu O O La Cu O O La Cu O O La Cu O O La Cu O", "substrate_atoms": 100, "positions_from_the_learned_potential_A": [[-2.77, 0.24, 6.97], [-5.89, 3.15, 6.98], [-2.51, 2.74, 6.83], [-0.38, 5.65, 6.83], [-4.62, 1.74, 8.58], [-4.05, 4.65, 8.58], [-5.77, 0.02, 8.83], [-2.9, 2.93, 8.83], [-1.17, 4.08, 9.13], [-1.72, 1.17, 9.13], [-2.87, 5.64, 10.94], [-0.02, 2.73, 10.94], [-3.3, 3.03, 10.93], [-5.37, 0.12, 10.93], [-1.66, 1.24, 12.65], [-1.23, 4.15, 12.65], [-2.89, 2.91, 12.97], [-5.78, 0.0, 12.97], [-4.12, 4.59, 13.28], [-4.55, 1.67, 13.28], [-2.93, 0.18, 15.02], [-5.75, 3.09, 15.02], [-2.47, 2.81, 15.02], [-0.42, 5.72, 15.02], [-4.55, 1.67, 16.75], [-4.12, 4.59, 16.75], [-5.78, 0.0, 17.07], [-2.89, 2.91, 17.07], [-1.23, 4.15, 17.38], [-1.66, 1.24, 17.38], [-2.86, 5.65, 19.12], [-0.04, 2.74, 19.12], [-3.31, 3.02, 19.12], [-5.36, 0.11, 19.12], [-1.65, 1.23, 20.98], [-1.24, 4.19, 20.74], [-2.9, 2.91, 21.13], [-5.77, 5.8, 21.18], [-4.1, 4.61, 21.36], [-4.55, 1.69, 21.48], [-2.82, 5.81, 23.17], [-5.86, 3.01, 23.24], [-2.37, 3.22, 23.12], [-0.18, 5.45, 23.26], [-4.32, 1.48, 24.55], [-4.33, 4.36, 24.75], [-5.67, 0.07, 25.16], [-2.9, 2.92, 24.99], [-1.63, 4.36, 25.76], [-1.48, 1.44, 24.93], [-8.56, 0.24, 6.97], [-0.11, 3.15, 6.98], [-8.29, 2.74, 6.83], [-6.16, 5.65, 6.83], [-10.4, 1.74, 8.58], [-9.83, 4.65, 8.58], [-11.55, 0.02, 8.83], [-8.68, 2.93, 8.83], [-6.95, 4.08, 9.13], [-7.51, 1.17, 9.13], [-8.65, 5.64, 10.94], [-5.8, 2.73, 10.94], [-9.09, 3.03, 10.93], [-11.15, 0.12, 10.93], [-7.45, 1.24, 12.65], [-7.01, 4.15, 12.65], [-8.67, 2.91, 12.97], [0.0, 0.0, 12.97], [-9.9, 4.59, 13.28], [-10.34, 1.67, 13.28], [-8.71, 0.18, 15.02], [-11.53, 3.09, 15.02], [-8.25, 2.81, 15.02], [-6.2, 5.72, 15.02], [-10.34, 1.67, 16.75], [-9.9, 4.59, 16.75], [0.0, 0.0, 17.07], [-8.67, 2.91, 17.07], [-7.01, 4.15, 17.38], [-7.45, 1.24, 17.38], [-8.64, 5.65, 19.12], [-5.82, 2.74, 19.12], [-9.09, 3.02, 19.12], [-11.14, 0.11, 19.12], [-7.46, 1.27, 20.99], [-7.01, 4.13, 20.81], [-8.71, 2.93, 21.14], [-11.53, 5.77, 21.17], [-9.8, 4.68, 21.31], [-10.36, 1.72, 21.51], [-8.71, 0.04, 23.31], [-11.45, 2.93, 23.4], [-8.52, 3.22, 23.3], [-6.21, 5.55, 23.17], [-10.11, 1.43, 24.97], [-10.14, 4.32, 25.6], [-0.07, 0.05, 25.32], [-8.58, 2.89, 25.26], [-7.06, 4.26, 25.7], [-7.2, 1.43, 25.02], [-6.32, 3.89, 44.37], [-8.25, 5.03, 43.79], [-6.32, 2.25, 43.67], [-10.18, 0.58, 43.05], [-8.25, 4.88, 41.45], [-6.33, 0.35, 40.69], [-8.25, 3.25, 40.71], [-8.25, 1.63, 39.95], [-6.33, 0.15, 38.26], [-8.26, 1.43, 37.54], [-6.33, 4.35, 37.54], [-10.18, 2.72, 36.82], [-8.26, 1.32, 35.11], [-6.33, 2.6, 34.39], [-8.25, 5.52, 34.39], [-8.26, 3.89, 33.66], [-6.32, 2.39, 31.96], [-8.26, 3.75, 31.31], [-6.3, 0.76, 31.21], [-10.2, 5.0, 30.55], [-8.34, 3.38, 28.97], [-6.41, 4.5, 28.12], [-8.29, 1.73, 28.37], [-8.19, 0.07, 27.85], [-10.18, 3.89, 44.37], [-0.54, 5.03, 43.79], [-10.18, 2.25, 43.67], [-2.47, 0.58, 43.05], [-0.54, 4.88, 41.45], [-10.18, 0.35, 40.69], [-0.54, 3.25, 40.71], [-0.55, 1.63, 39.95], [-10.18, 0.15, 38.26], [-0.55, 1.43, 37.54], [-10.18, 4.35, 37.54], [-2.47, 2.72, 36.82], [-0.55, 1.32, 35.11], [-10.18, 2.6, 34.39], [-0.55, 5.52, 34.39], [-0.55, 3.89, 33.66], [-10.2, 2.45, 31.97], [-0.57, 3.74, 31.24], [-10.2, 0.83, 31.24], [-2.52, 5.03, 30.42], [-0.66, 3.59, 28.84], [-10.12, 4.73, 28.16], [-0.5, 1.94, 28.18], [-0.35, 0.32, 27.41], [-2.47, 3.89, 44.37], [-4.4, 5.03, 43.79], [-2.47, 2.25, 43.67], [-6.32, 0.58, 43.05], [-4.4, 4.88, 41.45], [-2.47, 0.35, 40.69], [-4.4, 3.25, 40.71], [-4.4, 1.63, 39.95], [-2.47, 0.15, 38.26], [-4.4, 1.43, 37.54], [-2.47, 4.35, 37.54], [-6.33, 2.72, 36.82], [-4.4, 1.32, 35.11], [-2.47, 2.6, 34.39], [-4.4, 5.52, 34.39], [-4.4, 3.89, 33.66], [-2.46, 2.43, 31.97], [-4.38, 3.66, 31.2], [-2.48, 0.81, 31.2], [-6.27, 4.94, 30.49], [-4.22, 3.39, 28.71], [-2.46, 4.95, 28.02], [-4.47, 1.79, 27.92], [-4.78, 0.18, 27.14]], "relaxed_positions_A": [[-2.77, 0.24, 6.97], [-5.89, 3.15, 6.98], [-2.51, 2.74, 6.83], [-0.38, 5.65, 6.83], [-4.62, 1.74, 8.58], [-4.05, 4.65, 8.58], [-5.77, 0.02, 8.83], [-2.9, 2.93, 8.83], [-1.17, 4.08, 9.13], [-1.72, 1.17, 9.13], [-2.87, 5.64, 10.94], [-0.02, 2.73, 10.94], [-3.3, 3.03, 10.93], [-5.37, 0.12, 10.93], [-1.66, 1.24, 12.65], [-1.23, 4.15, 12.65], [-2.89, 2.91, 12.97], [-5.78, 0.0, 12.97], [-4.12, 4.59, 13.28], [-4.55, 1.67, 13.28], [-2.93, 0.18, 15.02], [-5.75, 3.09, 15.02], [-2.47, 2.81, 15.02], [-0.42, 5.72, 15.02], [-4.55, 1.67, 16.75], [-4.12, 4.59, 16.75], [-5.78, 0.0, 17.07], [-2.89, 2.91, 17.07], [-1.23, 4.15, 17.38], [-1.66, 1.24, 17.38], [-2.86, 5.65, 19.12], [-0.04, 2.74, 19.12], [-3.31, 3.02, 19.12], [-5.36, 0.11, 19.12], [-1.64, 1.24, 20.98], [-1.24, 4.19, 20.75], [-2.9, 2.9, 21.13], [-5.77, 5.79, 21.18], [-4.1, 4.6, 21.37], [-4.53, 1.67, 21.49], [-2.82, 5.81, 23.17], [-5.86, 3.0, 23.23], [-2.37, 3.22, 23.13], [-0.18, 5.45, 23.27], [-4.33, 1.48, 24.58], [-4.33, 4.36, 24.75], [-5.68, 0.06, 25.16], [-2.9, 2.91, 24.99], [-1.65, 4.36, 25.79], [-1.48, 1.43, 24.95], [-8.56, 0.24, 6.97], [-0.11, 3.15, 6.98], [-8.29, 2.74, 6.83], [-6.16, 5.65, 6.83], [-10.4, 1.74, 8.58], [-9.83, 4.65, 8.58], [-11.55, 0.02, 8.83], [-8.68, 2.93, 8.83], [-6.95, 4.08, 9.13], [-7.51, 1.17, 9.13], [-8.65, 5.64, 10.94], [-5.8, 2.73, 10.94], [-9.09, 3.03, 10.93], [-11.15, 0.12, 10.93], [-7.45, 1.24, 12.65], [-7.01, 4.15, 12.65], [-8.67, 2.91, 12.97], [0.0, 0.0, 12.97], [-9.9, 4.59, 13.28], [-10.34, 1.67, 13.28], [-8.71, 0.18, 15.02], [-11.53, 3.09, 15.02], [-8.25, 2.81, 15.02], [-6.2, 5.72, 15.02], [-10.34, 1.67, 16.75], [-9.9, 4.59, 16.75], [0.0, 0.0, 17.07], [-8.67, 2.91, 17.07], [-7.01, 4.15, 17.38], [-7.45, 1.24, 17.38], [-8.64, 5.65, 19.12], [-5.82, 2.74, 19.12], [-9.09, 3.02, 19.12], [-11.14, 0.11, 19.12], [-7.44, 1.28, 21.0], [-7.01, 4.14, 20.81], [-8.71, 2.93, 21.14], [-11.53, 5.77, 21.17], [-9.81, 4.67, 21.3], [-10.34, 1.7, 21.52], [-8.7, 0.05, 23.28], [-11.46, 2.92, 23.38], [-8.51, 3.24, 23.3], [-6.21, 5.55, 23.17], [-10.11, 1.42, 24.96], [-10.15, 4.31, 25.64], [-0.06, 0.04, 25.32], [-8.58, 2.89, 25.26], [-7.06, 4.25, 25.74], [-7.21, 1.43, 25.03], [-6.32, 3.98, 44.41], [-8.25, 5.12, 43.83], [-6.32, 2.34, 43.71], [-10.18, 0.67, 43.1], [-8.25, 4.97, 41.49], [-6.33, 0.44, 40.73], [-8.25, 3.34, 40.75], [-8.26, 1.72, 40.0], [-6.33, 0.24, 38.31], [-8.26, 1.53, 37.59], [-6.33, 4.44, 37.59], [-10.18, 2.81, 36.86], [-8.26, 1.41, 35.15], [-6.33, 2.69, 34.43], [-8.26, 5.61, 34.43], [-8.26, 3.98, 33.71], [-6.32, 2.42, 31.99], [-8.26, 3.8, 31.34], [-6.3, 0.8, 31.24], [-10.2, 5.05, 30.57], [-8.34, 3.38, 29.0], [-6.41, 4.5, 28.14], [-8.3, 1.73, 28.4], [-8.19, 0.08, 27.88], [-10.18, 3.98, 44.41], [-0.54, 5.12, 43.83], [-10.18, 2.34, 43.71], [-2.47, 0.67, 43.1], [-0.54, 4.97, 41.49], [-10.18, 0.44, 40.73], [-0.54, 3.34, 40.75], [-0.55, 1.72, 40.0], [-10.18, 0.24, 38.31], [-0.55, 1.53, 37.59], [-10.18, 4.44, 37.59], [-2.47, 2.81, 36.86], [-0.55, 1.41, 35.15], [-10.18, 2.69, 34.43], [-0.55, 5.61, 34.43], [-0.55, 3.98, 33.71], [-10.2, 2.48, 32.01], [-0.57, 3.78, 31.26], [-10.2, 0.86, 31.27], [-2.53, 5.07, 30.45], [-0.66, 3.57, 28.87], [-10.13, 4.73, 28.18], [-0.5, 1.94, 28.18], [-0.35, 0.32, 27.42], [-2.47, 3.98, 44.41], [-4.4, 5.12, 43.83], [-2.47, 2.34, 43.71], [-6.32, 0.67, 43.1], [-4.4, 4.97, 41.49], [-2.47, 0.44, 40.73], [-4.4, 3.34, 40.75], [-4.4, 1.72, 40.0], [-2.47, 0.24, 38.31], [-4.4, 1.53, 37.59], [-2.47, 4.44, 37.59], [-6.33, 2.81, 36.86], [-4.4, 1.41, 35.15], [-2.47, 2.69, 34.43], [-4.4, 5.61, 34.43], [-4.4, 3.98, 33.71], [-2.46, 2.45, 32.01], [-4.38, 3.69, 31.23], [-2.49, 0.84, 31.23], [-6.27, 4.98, 30.51], [-4.22, 3.38, 28.72], [-2.46, 4.94, 28.01], [-4.47, 1.79, 27.93], [-4.78, 0.18, 27.17]], "largest_force_eV_per_A": 0.018}, "run_times": ["structure search with the learned potential PET-MAD and D3 (172 atoms): 398 s on 16 vCPUs (AMD EPYC).", "r²SCAN+rVV10 potentials and edges of a bulk crystal in our DFT code, 2 runs (4 to 20 atoms): 7 to 9 s each on 16 vCPUs (AMD EPYC, Intel Xeon).", "HSE06 band edges of a bulk crystal in our DFT code (20 atoms): 8 s on 60 vCPUs (AMD EPYC).", "HSE06 band edges of a bulk crystal in our DFT code (4 atoms): 7 s on 16 vCPUs (AMD EPYC).", "r²SCAN+rVV10 relaxation of a slab in our DFT code, 5 runs (72 to 172 atoms): 78 to 3,699 s each on 16 vCPUs (AMD EPYC).", "r²SCAN+rVV10 single point of a slab in our DFT code, 5 runs (72 to 172 atoms): 48 to 353 s each on 16 vCPUs (AMD EPYC)."]}